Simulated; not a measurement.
{"series": "Single impacts of Br at 25 eV on monoclinic HfO₂(-111), along the normal, aimed at point 1 of an evenly scattered sequence", "what_changes": "the surface's ending or coverage, and with it the atoms at the aim", "about": "These values are gathered from the members' own records, and the series may have further members that aren't given here. A pair of members is compared in the methods that have both. The methods disagree on it if two put it in opposite orders, each by more than any stated margin, and it's otherwise too close to tell if one is within that margin. Signs are counted likewise. A percentage is null where the mean size is within the margin. Agreement between methods doesn't show that they're right.", "quantities": [{"quantity": "the share of its energy that the projectile takes away, in %", "methods_and_checks": ["Each value is from one trajectory of a neutral atom into a slab at rest, by Born–Oppenheimer dynamics in VASP in the functional that is named. It hasn't been checked against measurements. The periodic cells are small, which can change what leaves and the damage. Such cells were tested against much larger ones with Ar, on a learned potential. Where either cell lost an atom off its top, both lost as many in about 70%. The counts of broken bonds differed by 28% of their mean. Bonds are judged by distance."], "members": [{"member": "bare monoclinic HfO₂(-111)", "note": "In r²SCAN: The Br stays, and once relaxed lies 1.2 Å above the host's top, bonded to 2 Hf (2.80 to 3.39 Å). Nothing leaves within 377 fs. Once relaxed, the slab's remaining atoms are within 0.3 Å of their places, and no bond between them is broken or new.", "r²SCAN": 0.0}, {"member": "fluorinated monoclinic HfO₂(-111), with 18.3 F per nm²", "note": "In r²SCAN: The Br is reflected, and keeps 1.57 eV (6.3% of its energy). Nothing else leaves within 371 fs. Once relaxed, atoms of the slab that have moved by over 1 Å: none. The furthest move is 0.68 Å. Bonds between its remaining atoms that are broken: 1 Hf–F. New ones: none. That is only a rearrangement, within 0.2 eV of the untouched slab's energy.", "r²SCAN": 6.3}]}, {"quantity": "the projectile's greatest depth beneath the top layer of Hf atoms, in Å", "methods_and_checks": ["Each value is from one trajectory of a neutral atom into a slab at rest, by Born–Oppenheimer dynamics in VASP in the functional that is named. It hasn't been checked against measurements. That layer's height is the one above which the slab at rest has about one such atom per 30 Å²."], "members": [{"member": "bare monoclinic HfO₂(-111)", "note": "Its highest Hf, which is bonded to 6 O, lies 0.3 Å above that layer, and its highest atom of any kind 1.2 Å.", "r²SCAN": -0.03}, {"member": "fluorinated monoclinic HfO₂(-111), with 18.3 F per nm²", "note": "Its highest Hf, which is bonded to 3 O and 5 F, lies 0.3 Å above that layer, and its highest atom of any kind 2.1 Å.", "r²SCAN": -0.65}]}, {"quantity": "the greatest kinetic energy of any of the slab's atoms, in eV", "methods_and_checks": ["Each value is from one trajectory of a neutral atom into a slab at rest, by Born–Oppenheimer dynamics in VASP in the functional that is named. It hasn't been checked against measurements."], "members": [{"member": "bare monoclinic HfO₂(-111)", "r²SCAN": 5.2}, {"member": "fluorinated monoclinic HfO₂(-111), with 18.3 F per nm²", "r²SCAN": 3.86}]}, {"quantity": "the potential energy at the step with the greatest force on the projectile, in eV", "methods_and_checks": ["Single points in VASP on structures from one r²SCAN trajectory for each member, counted from the slab at rest and the projectile far away. All the methods share those structures, and what an impact leaves is partly chance, so their agreement doesn't make a jump between members a trend. No such energy has been checked against a measurement."], "members": [{"member": "bare monoclinic HfO₂(-111)", "r²SCAN": 10.89, "r²SCAN+rVV10": 10.62, "PBEsol": 9.91, "RPBE": 11.89}, {"member": "fluorinated monoclinic HfO₂(-111), with 18.3 F per nm²", "r²SCAN": 11.48, "r²SCAN+rVV10": 11.17, "PBEsol": 10.38, "RPBE": 12.42}], "agreement": {"margin": 0.2, "all methods": {"on_each_member's_sign": {"agree": 2, "disagree": 0}, "on_each_pair's_order": {"agree": 1, "disagree": 0}}, "r²SCAN+rVV10 against r²SCAN": {"on_each_member's_sign": {"agree": 2, "disagree": 0}, "on_each_pair's_order": {"agree": 1, "disagree": 0}, "mean_difference": -0.29, "mean_absolute_difference_as_percent_of_the_mean_size": 2.6, "mean_absolute_difference_in_changes_between_members_as_percent_of_their_mean_size": 6.8}, "PBEsol against r²SCAN": {"on_each_member's_sign": {"agree": 2, "disagree": 0}, "on_each_pair's_order": {"agree": 1, "disagree": 0}, "mean_difference": -1.04, "mean_absolute_difference_as_percent_of_the_mean_size": 9.3, "mean_absolute_difference_in_changes_between_members_as_percent_of_their_mean_size": 20.3}, "RPBE against r²SCAN": {"on_each_member's_sign": {"agree": 2, "disagree": 0}, "on_each_pair's_order": {"agree": 1, "disagree": 0}, "mean_difference": 0.97, "mean_absolute_difference_as_percent_of_the_mean_size": 8.7, "mean_absolute_difference_in_changes_between_members_as_percent_of_their_mean_size": 10.2}}}, {"quantity": "the lasting energy of the relaxed slab and of all that left it, in eV", "methods_and_checks": ["Single points in VASP on structures from one r²SCAN trajectory for each member, counted from the slab at rest and the projectile far away. All the methods share those structures, and what an impact leaves is partly chance, so their agreement doesn't make a jump between members a trend. No such energy has been checked against a measurement. The periodic cells are small, which can change what leaves and the damage. Such cells were tested against much larger ones with Ar, on a learned potential. Where either cell lost an atom off its top, both lost as many in about 70%. The counts of broken bonds differed by 28% of their mean. Bonds are judged by distance."], "members": [{"member": "bare monoclinic HfO₂(-111)", "r²SCAN": -0.85, "r²SCAN+rVV10": -1.06, "PBEsol": -1.04, "RPBE": -0.36}, {"member": "fluorinated monoclinic HfO₂(-111), with 18.3 F per nm²", "r²SCAN": -0.01, "r²SCAN+rVV10": 0.02, "PBEsol": 0.0, "RPBE": -0.18}], "agreement": {"margin": 0.3, "all methods": {"on_each_member's_sign": {"agree": 1, "disagree": 0, "too_close_to_tell": 1}, "on_each_pair's_order": {"agree": 0, "disagree": 0, "too_close_to_tell": 1}}, "r²SCAN+rVV10 against r²SCAN": {"on_each_member's_sign": {"agree": 1, "disagree": 0, "too_close_to_tell": 1}, "on_each_pair's_order": {"agree": 1, "disagree": 0}, "mean_difference": -0.09, "mean_absolute_difference_as_percent_of_the_mean_size": 27.9, "mean_absolute_difference_in_changes_between_members_as_percent_of_their_mean_size": 28.6}, "PBEsol against r²SCAN": {"on_each_member's_sign": {"agree": 1, "disagree": 0, "too_close_to_tell": 1}, "on_each_pair's_order": {"agree": 1, "disagree": 0}, "mean_difference": -0.09, "mean_absolute_difference_as_percent_of_the_mean_size": 23.3, "mean_absolute_difference_in_changes_between_members_as_percent_of_their_mean_size": 23.8}, "RPBE against r²SCAN": {"on_each_member's_sign": {"agree": 1, "disagree": 0, "too_close_to_tell": 1}, "on_each_pair's_order": {"agree": 0, "disagree": 0, "too_close_to_tell": 1}, "mean_difference": 0.16, "mean_absolute_difference_as_percent_of_the_mean_size": 76.7, "mean_absolute_difference_in_changes_between_members_as_percent_of_their_mean_size": 78.6}}}]}